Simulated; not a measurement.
{"material": "I4₁/amd TiO₂(101) on P-3m1 Ge₂Sb₂Te₅(0001)", "family": "junctions of semiconductors and insulators", "design": {"substrate": "Ge2Sb2Te5", "film": "TiO2 I4_1/amd", "fit": 1}, "method": "One abrupt interface between two stoichiometric slabs in vacuum, at 0 K, with the film strained to the substrate. Indices are on the axes of each space group's standard setting. Each crystal was relaxed beforehand in r²SCAN+rVV10 in VASP. The learned potential PET-MAD ranked its faces and endings, and with D3 chose the arrangement, and but for magnetic metals and some other magnets set the film's thinning and inner displacements and each slab's far face, which DFT holds as they are. r²SCAN+rVV10 in our DFT code (PAW, 480 eV, dipole correction) relaxed up to 6 Å on each side of the interface, and the same atoms of each slab alone, for up to three pairs of endings. The values are those of the pair with the highest work of separation less the cost of its two cuts, which is the potential's less what the bare slabs gain in DFT. Band edges are those of the unstrained bulk crystals in HSE06, plus any spin–orbit shift from r²SCAN in VASP, lined up by the atoms' potentials in each slab's middle, and followed to the interface along any field there.", "check_against_measurements": {"summary": "The valence offsets were compared with published measurements on 103 pairs, whatever face was measured, and the conduction offsets on 40, many of them derived from measured gaps. They were 0.91 and 0.93 eV off (root mean square). Half of the valence offsets were within 0.38 eV, but 19 missed by over 1 eV, and the worst by 3.9 eV. Sorted afterwards, those with a face that is said to be made neutral by a partly filled plane, or with a warning of a field, did no better than predicting no change, and those with a gap of over 6 eV were about 1.2 eV off. The work and the dipole are unchecked. About a fifth of the library was added after this comparison: most of its magnets, ordered alloys and semimetals, every crystal of over 24 atoms, and those with Pr, Nd or a noble gas.", "properties": {"valence offset": {"bar": "missed, with a mean error in a change of 0.92 eV, against a bar of 0.35 and 1.76 for predicting no change", "least_change_taken_as_resolved": "0.95 eV"}, "conduction offset": {"bar": "missed, with a mean error in a change of 0.70 eV, against a bar of 0.35 and 1.42 for predicting no change", "least_change_taken_as_resolved": "0.95 eV"}}}, "known_limit": "Our DFT code often warns that a k-mesh, which is shifted off Γ, lacks the crystal's symmetry. For 107 bulk crystals with that warning, the HSE06 gaps were within 0.1 eV of VASP's. Its effect on the slabs is untested.", "warnings": ["Spin–orbit coupling may close or invert Ge₂Sb₂Te₅'s gap, which these edges don't allow for, so they may be out by a few tenths of an eV.", "Ge₂Sb₂Te₅ is a small ordered cell, which stands for a crystal whose mixed atoms are usually disordered. Its gap and band edges may differ from a random one's by a few tenths of an eV.", "Nothing tests how far the two crystals would react in time, or whether this interface could be grown. Other faces, endings or oxygen contents can give very different values."], "caution": "Some of these results are doubtful; see the notes after them.", "substrate": {"formula": "Ge2Sb2Te5", "space_group": "P-3m1", "lattice_lengths_A": [4.243, 4.243, 17.33], "face": "(0001)", "cells_in_the_ending": 1, "outer_planes_before_relaxing": "Te, Sb at 1.7 Å", "on_the_relaxed_bare_face": "each element's outermost atom lies at a depth of 0.0 Å for Te, 1.7 Å for Sb and 5.4 Å for Ge", "hse06_gap_eV": 0.33, "r2scan_rvv10_gap_without_spin_orbit_coupling_eV": 0.37, "spin_orbit_coupling_included": true, "bare_ionisation_energy_eV": 4.66, "bare_electron_affinity_eV": 4.33}, "film": {"formula": "TiO2", "space_group": "I4_1/amd", "lattice_lengths_A": [3.785, 3.785, 9.516], "face": "(101)", "cells_in_the_ending": 1, "outer_planes_before_relaxing": "O, TiO at 0.8 Å, TiO at 1.5 Å, O at 2.3 Å", "on_the_relaxed_bare_face": "each element's outermost atom lies at a depth of 0.0 Å for O and 0.8 Å for Ti", "note": "The lattice lengths are the unstrained crystal's, and the bare levels the strained film's.", "hse06_gap_eV": 3.59, "r2scan_rvv10_gap_without_spin_orbit_coupling_eV": 2.48, "spin_orbit_coupling_included": false, "bare_ionisation_energy_eV": 8.54, "bare_electron_affinity_eV": 4.95}, "fit": "4 cells of TiO₂(101) on 5 of Ge₂Sb₂Te₅(0001), with [010] along [1-100], in 78.0 Å² and 234 atoms; the film is strained by +3.6% and −2.9% in the plane and −0.1% along its normal", "values": {"valence_offset_eV": -3.53, "conduction_offset_eV": -0.27, "work_of_separation_J_per_m2": 0.26, "shortest_distance_across_A": 3.03, "interface_dipole_eV": 0.35, "alignment": "staggered (type II), with the lower conduction edge in TiO₂ and the higher valence edge in Ge₂Sb₂Te₅"}, "standard_errors": {"valence_offset_eV": 0.2, "conduction_offset_eV": 0.2, "interface_dipole_eV": 0.2}, "definitions": {"valence_offset_eV": "The film's valence edge less the substrate's.", "conduction_offset_eV": "The film's conduction edge less the substrate's.", "work_of_separation_J_per_m2": "The energy to part the interface into two relaxed slabs, with the film still strained.", "shortest_distance_across_A": "The shortest distance between an atom of the substrate and one of the film.", "interface_dipole_eV": "How far joining raises the film's levels against the substrate's, from where a common vacuum level puts them.", "standard_errors": "Rough allowances for tied endings, a field in a slab, charge in r²SCAN's bands or a semimetal's gap on the k-mesh. They aren't statistical, and leave out the method's own error."}, "search": ["the learned potential PET-MAD, with D3's dispersion, relaxed 32 placings, and has a work of separation of 0.28 J/m² for this one", "Ge₂Sb₂Te₅ ends, before relaxing and in one cell of its face, in Te, Sb at 1.7 Å", "TiO₂ ends, before relaxing and in one cell of its face, in O, TiO at 0.8 Å, TiO at 1.5 Å, O at 2.3 Å"], "other_endings": [], "bonding": "shortest distance across 3.03 Å (O–Te, the film's atom first); contacts within 1.17 times their covalent radii and 0.7 Å of both atoms' shortest: none", "structure": {"cell_A": [[0.0, 7.35, 0.0], [-10.608, -3.675, 0.0], [0.0, 0.0, 67.2]], "symbols": "Te Sb Te Ge Te Ge Te Sb Te Te Sb Te Ge Te Ge Te Sb Te Te Sb Te Ge Te Ge Te Sb Te Te Sb Te Ge Te Ge Te Sb Te Te Sb Te Ge Te Ge Te Sb Te Te Sb Te Ge Te Ge Te Sb Te Te Sb Te Ge Te Ge Te Sb Te Te Sb Te Ge Te Ge Te Sb Te Te Sb Te Ge Te Ge Te Sb Te Te Sb Te Ge Te Ge Te Sb Te O Ti O O Ti O O Ti O O Ti O O Ti O O Ti O O Ti O O Ti O O Ti O O Ti O O Ti O O Ti O O Ti O O Ti O O Ti O O Ti O O Ti O O Ti O O Ti O O Ti O O Ti O O Ti O O Ti O O Ti O O Ti O O Ti O O Ti O O Ti O O Ti O O Ti O O Ti O O Ti O O Ti O O Ti O O Ti O O Ti O O Ti O O Ti O O Ti O O Ti O O Ti O O Ti O O Ti O O Ti O O Ti O O Ti O O Ti O O Ti O", "substrate_atoms": 90, "positions_from_the_learned_potential_A": [[-6.36, 1.23, 6.51], [-8.48, 0.0, 8.22], [-8.48, 2.45, 10.24], [-6.36, 1.22, 11.9], [-8.49, -0.0, 13.61], [-8.49, 2.45, 15.33], [-6.36, 1.22, 16.99], [-8.49, -0.0, 19.02], [-8.49, 2.45, 20.72], [-6.36, 1.22, 23.84], [-8.49, -0.0, 25.54], [-8.49, 2.45, 27.57], [-6.36, 1.22, 29.23], [-8.49, -0.0, 30.95], [-8.49, 2.45, 32.66], [-6.37, 1.23, 34.31], [-8.51, 0.0, 36.35], [-8.48, 2.44, 38.1], [-2.12, 1.23, 6.51], [-4.24, 0.0, 8.22], [-4.24, 2.45, 10.24], [-2.12, 1.22, 11.9], [-4.24, -0.0, 13.61], [-4.24, 2.45, 15.33], [-2.12, 1.22, 16.99], [-4.24, -0.0, 19.02], [-4.24, 2.45, 20.72], [-2.12, 1.22, 23.84], [-4.24, -0.0, 25.54], [-4.24, 2.45, 27.57], [-2.12, 1.22, 29.23], [-4.24, -0.0, 30.95], [-4.24, 2.45, 32.66], [-2.12, 1.22, 34.33], [-4.23, 0.01, 36.32], [-4.2, 2.47, 37.98], [-4.24, 4.9, 6.51], [-6.36, 3.68, 8.22], [-6.36, -1.22, 10.24], [-4.24, 4.9, 11.9], [-6.36, 3.67, 13.61], [-6.36, -1.22, 15.33], [-4.24, 4.9, 16.99], [-6.36, 3.67, 19.02], [-6.36, -1.22, 20.72], [-4.24, 4.9, 23.84], [-6.36, 3.67, 25.54], [-6.36, -1.22, 27.57], [-4.24, 4.9, 29.23], [-6.36, 3.67, 30.95], [-6.36, -1.22, 32.66], [-4.25, 4.9, 34.31], [-6.39, 3.66, 36.34], [-6.42, -1.21, 38.0], [-8.48, -2.45, 6.51], [-10.6, -3.67, 8.22], [-10.61, -1.22, 10.24], [-8.49, -2.45, 11.9], [0.0, 0.0, 13.61], [0.0, 2.45, 15.33], [-8.49, -2.45, 16.99], [0.0, 0.0, 19.02], [0.0, 2.45, 20.72], [-8.49, -2.45, 23.84], [0.0, 0.0, 25.54], [0.0, 2.45, 27.57], [-8.49, -2.45, 29.23], [0.0, 0.0, 30.95], [0.0, 2.45, 32.66], [-8.49, -2.44, 34.32], [-0.0, 0.0, 36.38], [-0.02, 2.45, 38.03], [-10.6, 1.23, 6.51], [-2.12, 3.68, 8.22], [-2.12, 6.13, 10.24], [0.0, 4.9, 11.9], [-2.12, 3.67, 13.61], [-2.12, 6.12, 15.33], [0.0, 4.9, 16.99], [-2.12, 3.67, 19.02], [-2.12, 6.12, 20.72], [0.0, 4.9, 23.84], [-2.12, 3.67, 25.54], [-2.12, 6.12, 27.57], [0.0, 4.9, 29.23], [-2.12, 3.67, 30.95], [-2.12, 6.12, 32.66], [-10.61, 1.24, 34.27], [-2.12, 3.67, 36.3], [-2.13, 6.13, 38.03], [-8.85, -1.29, 60.69], [-7.23, -1.29, 59.84], [-6.66, 0.54, 60.1], [-5.22, -1.29, 59.29], [-4.75, 0.54, 59.28], [-8.2, -1.29, 58.34], [-5.12, 0.54, 57.24], [-8.67, -1.29, 56.43], [-8.21, 0.55, 56.25], [-6.7, -1.3, 55.81], [-6.27, 0.54, 55.62], [-9.74, -1.28, 54.89], [-6.61, 0.53, 53.72], [-4.78, 0.54, 52.98], [-9.65, 0.54, 52.79], [-8.15, -1.3, 52.3], [-7.72, 0.54, 52.11], [-5.89, 0.56, 51.37], [-8.05, 0.53, 50.2], [-6.23, 0.54, 49.46], [-5.79, -1.29, 49.27], [-9.6, -1.3, 48.79], [-9.17, 0.54, 48.59], [-7.34, 0.56, 47.86], [-9.5, 0.53, 46.69], [-7.68, 0.54, 45.95], [-7.27, -1.29, 45.75], [-5.75, 0.54, 45.33], [-5.29, -1.3, 45.16], [-8.84, 0.55, 44.32], [-5.77, -1.3, 43.25], [-9.21, 0.54, 42.31], [-8.73, -1.29, 42.26], [-7.29, 0.54, 41.47], [-6.71, -1.29, 41.73], [-5.07, -1.29, 40.9], [-8.85, 2.38, 60.69], [-7.23, 2.38, 59.84], [-6.66, 4.22, 60.1], [-5.22, 2.38, 59.29], [-4.75, 4.22, 59.28], [-8.2, 2.38, 58.34], [-5.12, 4.21, 57.24], [-8.67, 2.38, 56.43], [-8.21, 4.22, 56.25], [-6.7, 2.38, 55.81], [-6.27, 4.22, 55.62], [-9.74, 2.4, 54.89], [-6.61, 4.2, 53.72], [-4.78, 4.22, 52.98], [-9.65, -3.13, 52.79], [-8.15, 2.38, 52.3], [-7.72, 4.22, 52.11], [-5.89, 4.23, 51.37], [-8.05, 4.2, 50.2], [-6.23, 4.22, 49.46], [-5.79, 2.38, 49.27], [-9.6, 2.38, 48.79], [-9.17, -3.13, 48.59], [-7.34, 4.23, 47.86], [-9.5, -3.15, 46.69], [-7.68, 4.22, 45.95], [-7.27, 2.38, 45.75], [-5.75, 4.22, 45.33], [-5.29, 2.38, 45.16], [-8.84, 4.22, 44.32], [-5.78, 2.37, 43.26], [-9.21, -3.13, 42.31], [-8.74, 2.38, 42.27], [-7.29, 4.22, 41.47], [-6.73, 2.38, 41.75], [-5.11, 2.38, 40.91], [-3.55, 0.55, 60.69], [-1.93, 0.54, 59.84], [-1.36, 2.38, 60.1], [-10.53, -3.13, 59.29], [-10.05, -1.29, 59.28], [-2.89, 0.55, 58.34], [-10.42, -1.3, 57.24], [-3.37, 0.54, 56.43], [-2.9, 2.38, 56.25], [-1.4, 0.54, 55.81], [-0.96, 2.38, 55.62], [-4.44, 0.56, 54.89], [-1.3, 2.36, 53.72], [-10.08, -1.29, 52.98], [-4.34, 2.38, 52.79], [-2.85, 0.54, 52.3], [-2.41, 2.38, 52.11], [-0.59, 2.4, 51.37], [-2.75, 2.36, 50.2], [-0.93, 2.38, 49.46], [-0.49, 0.54, 49.27], [-4.3, 0.54, 48.79], [-3.86, 2.38, 48.59], [-2.04, 2.4, 47.86], [-4.2, 2.36, 46.69], [-2.38, 2.38, 45.95], [-1.96, 0.54, 45.75], [-0.44, 2.38, 45.33], [-10.58, -3.13, 45.15], [-3.54, 2.38, 44.33], [-0.46, 0.57, 43.24], [-3.91, 2.38, 42.33], [-3.42, 0.55, 42.29], [-2.0, 2.38, 41.44], [-1.42, 0.55, 41.74], [-10.41, -3.14, 40.88], [-3.55, 4.22, 60.69], [-1.93, 4.22, 59.84], [-1.36, 6.06, 60.1], [-10.53, 0.55, 59.29], [-10.05, 2.38, 59.28], [-2.89, 4.22, 58.34], [-10.42, 2.38, 57.24], [-3.37, 4.22, 56.43], [-2.9, 6.06, 56.25], [-1.4, 4.22, 55.81], [-0.96, 6.05, 55.62], [-4.44, 4.23, 54.89], [-1.3, 6.04, 53.72], [-10.08, 2.38, 52.98], [-4.34, -1.29, 52.79], [-2.85, 4.22, 52.3], [-2.41, 6.05, 52.11], [-0.59, 6.07, 51.37], [-2.75, 6.04, 50.2], [-0.93, 6.06, 49.46], [-0.49, 4.22, 49.27], [-4.3, 4.22, 48.79], [-3.86, -1.3, 48.59], [-2.04, 6.07, 47.86], [-4.2, -1.31, 46.69], [-2.38, 6.06, 45.95], [-1.96, 4.22, 45.75], [-0.44, 6.05, 45.3], [-10.58, 0.54, 45.16], [-3.54, 6.06, 44.33], [-0.46, 4.18, 43.24], [-3.89, -1.3, 42.34], [-3.42, 4.21, 42.3], [-1.99, 6.06, 41.51], [-1.42, 4.21, 41.74], [-10.41, 0.57, 40.88]], "relaxed_positions_A": [[-6.36, 1.23, 6.51], [-8.48, 0.0, 8.22], [-8.48, 2.45, 10.24], [-6.36, 1.22, 11.9], [-8.49, 0.0, 13.61], [-8.49, 2.45, 15.33], [-6.36, 1.22, 16.99], [-8.49, 0.0, 19.02], [-8.49, 2.45, 20.72], [-6.36, 1.22, 23.84], [-8.49, 0.0, 25.54], [-8.49, 2.45, 27.57], [-6.36, 1.22, 29.23], [-8.49, 0.0, 30.95], [-8.49, 2.45, 32.66], [-6.37, 1.24, 34.34], [-8.5, 0.01, 36.37], [-8.46, 2.46, 38.12], [-2.12, 1.23, 6.51], [-4.24, 0.0, 8.22], [-4.24, 2.45, 10.24], [-2.12, 1.22, 11.9], [-4.24, 0.0, 13.61], [-4.24, 2.45, 15.33], [-2.12, 1.22, 16.99], [-4.24, 0.0, 19.02], [-4.24, 2.45, 20.72], [-2.12, 1.22, 23.84], [-4.24, 0.0, 25.54], [-4.24, 2.45, 27.57], [-2.12, 1.22, 29.23], [-4.24, 0.0, 30.95], [-4.24, 2.45, 32.66], [-2.12, 1.22, 34.37], [-4.24, 0.03, 36.34], [-4.2, 2.49, 38.01], [-4.24, 4.9, 6.51], [-6.36, 3.68, 8.22], [-6.36, -1.22, 10.24], [-4.24, 4.9, 11.9], [-6.36, 3.67, 13.61], [-6.36, -1.22, 15.33], [-4.24, 4.9, 16.99], [-6.36, 3.67, 19.02], [-6.36, -1.22, 20.72], [-4.24, 4.9, 23.84], [-6.36, 3.67, 25.54], [-6.36, -1.22, 27.57], [-4.24, 4.9, 29.23], [-6.36, 3.67, 30.95], [-6.36, -1.22, 32.66], [-4.25, 4.91, 34.33], [-6.39, 3.67, 36.37], [-6.44, -1.2, 38.05], [-8.48, -2.45, 6.51], [-10.6, -3.67, 8.22], [-10.61, -1.22, 10.24], [-8.49, -2.45, 11.9], [0.0, 0.0, 13.61], [0.0, 2.45, 15.33], [-8.49, -2.45, 16.99], [0.0, 0.0, 19.02], [0.0, 2.45, 20.72], [-8.49, -2.45, 23.84], [0.0, 0.0, 25.54], [0.0, 2.45, 27.57], [-8.49, -2.45, 29.23], [0.0, 0.0, 30.95], [0.0, 2.45, 32.66], [-8.49, -2.43, 34.34], [0.0, 0.02, 36.4], [-0.02, 2.47, 38.06], [-10.6, 1.23, 6.51], [-2.12, 3.68, 8.22], [-2.12, 6.13, 10.24], [0.0, 4.9, 11.9], [-2.12, 3.67, 13.61], [-2.12, 6.12, 15.33], [0.0, 4.9, 16.99], [-2.12, 3.67, 19.02], [-2.12, 6.12, 20.72], [0.0, 4.9, 23.84], [-2.12, 3.67, 25.54], [-2.12, 6.12, 27.57], [0.0, 4.9, 29.23], [-2.12, 3.67, 30.95], [-2.12, 6.12, 32.66], [-10.61, 1.25, 34.3], [-2.11, 3.68, 36.31], [-2.13, 6.16, 38.07], [-8.88, -1.29, 60.69], [-7.26, -1.29, 59.84], [-6.68, 0.54, 60.1], [-5.25, -1.29, 59.29], [-4.77, 0.54, 59.28], [-8.22, -1.29, 58.34], [-5.14, 0.54, 57.24], [-8.7, -1.29, 56.43], [-8.23, 0.54, 56.26], [-6.73, -1.3, 55.82], [-6.29, 0.54, 55.63], [-9.77, -1.28, 54.89], [-6.63, 0.52, 53.72], [-4.8, 0.54, 52.98], [-9.67, 0.54, 52.79], [-8.18, -1.3, 52.3], [-7.74, 0.54, 52.11], [-5.91, 0.56, 51.37], [-8.08, 0.52, 50.2], [-6.25, 0.54, 49.46], [-5.82, -1.3, 49.27], [-9.63, -1.3, 48.79], [-9.19, 0.54, 48.6], [-7.36, 0.56, 47.86], [-9.53, 0.52, 46.69], [-7.7, 0.54, 45.95], [-7.28, -1.3, 45.77], [-5.77, 0.54, 45.31], [-5.31, -1.3, 45.13], [-8.85, 0.54, 44.33], [-5.78, -1.3, 43.23], [-9.19, 0.54, 42.31], [-8.73, -1.29, 42.25], [-7.29, 0.54, 41.49], [-6.69, -1.3, 41.69], [-5.05, -1.3, 40.91], [-8.88, 2.38, 60.69], [-7.26, 2.38, 59.84], [-6.68, 4.22, 60.1], [-5.25, 2.38, 59.29], [-4.77, 4.22, 59.28], [-8.22, 2.38, 58.34], [-5.14, 4.21, 57.24], [-8.7, 2.38, 56.43], [-8.23, 4.22, 56.26], [-6.73, 2.38, 55.82], [-6.29, 4.21, 55.63], [-9.77, 2.39, 54.89], [-6.63, 4.2, 53.72], [-4.8, 4.22, 52.98], [-9.67, -3.13, 52.79], [-8.18, 2.38, 52.3], [-7.74, 4.21, 52.11], [-5.91, 4.23, 51.37], [-8.08, 4.2, 50.2], [-6.25, 4.22, 49.46], [-5.82, 2.38, 49.27], [-9.63, 2.38, 48.79], [-9.19, -3.13, 48.6], [-7.36, 4.23, 47.86], [-9.53, -3.15, 46.69], [-7.7, 4.22, 45.95], [-7.28, 2.38, 45.77], [-5.77, 4.21, 45.31], [-5.3, 2.38, 45.14], [-8.85, 4.22, 44.33], [-5.77, 2.38, 43.24], [-9.19, -3.13, 42.3], [-8.73, 2.38, 42.29], [-7.29, 4.22, 41.49], [-6.72, 2.38, 41.71], [-5.1, 2.38, 40.9], [-3.57, 0.54, 60.69], [-1.95, 0.54, 59.84], [-1.38, 2.38, 60.1], [-10.55, -3.13, 59.29], [-10.07, -1.3, 59.28], [-2.92, 0.54, 58.34], [-10.44, -1.3, 57.24], [-3.39, 0.54, 56.43], [-2.93, 2.38, 56.26], [-1.42, 0.54, 55.82], [-0.99, 2.38, 55.63], [-4.46, 0.56, 54.89], [-1.33, 2.36, 53.72], [-10.11, -1.3, 52.98], [-4.37, 2.38, 52.79], [-2.87, 0.54, 52.3], [-2.44, 2.38, 52.11], [-0.61, 2.39, 51.37], [-2.77, 2.36, 50.2], [-0.95, 2.38, 49.46], [-0.51, 0.54, 49.27], [-4.32, 0.54, 48.79], [-3.89, 2.38, 48.6], [-2.06, 2.39, 47.86], [-4.22, 2.36, 46.69], [-2.4, 2.38, 45.95], [-1.97, 0.54, 45.76], [-0.46, 2.38, 45.32], [-10.6, -3.13, 45.13], [-3.55, 2.38, 44.34], [-0.46, 0.58, 43.22], [-3.9, 2.38, 42.32], [-3.42, 0.55, 42.28], [-1.99, 2.38, 41.45], [-1.4, 0.55, 41.71], [-10.39, -3.16, 40.88], [-3.57, 4.22, 60.69], [-1.95, 4.22, 59.84], [-1.38, 6.06, 60.1], [-10.55, 0.54, 59.29], [-10.07, 2.38, 59.28], [-2.92, 4.22, 58.34], [-10.44, 2.38, 57.24], [-3.39, 4.22, 56.43], [-2.93, 6.06, 56.26], [-1.42, 4.22, 55.82], [-0.99, 6.05, 55.63], [-4.46, 4.23, 54.89], [-1.33, 6.04, 53.72], [-10.11, 2.38, 52.98], [-4.37, -1.3, 52.79], [-2.87, 4.22, 52.3], [-2.44, 6.05, 52.11], [-0.61, 6.07, 51.37], [-2.77, 6.04, 50.2], [-0.95, 6.05, 49.46], [-0.51, 4.22, 49.27], [-4.32, 4.22, 48.79], [-3.89, -1.3, 48.6], [-2.06, 6.07, 47.86], [-4.22, -1.31, 46.69], [-2.4, 6.05, 45.95], [-1.97, 4.22, 45.77], [-0.47, 6.05, 45.28], [-10.6, 0.54, 45.13], [-3.55, 6.06, 44.34], [-0.46, 4.17, 43.23], [-3.87, -1.3, 42.34], [-3.42, 4.21, 42.28], [-1.97, 6.05, 41.55], [-1.4, 4.21, 41.71], [-10.39, 0.57, 40.88]], "largest_force_eV_per_A": 0.014}, "notes_on_the_results": {"warnings": ["The slab of TiO₂ carries a field, by which its levels are put 0.18 eV lower at the interface than in its middle. The values are less sure for that.", "In r²SCAN's narrower gaps the two crystals' bands overlap, so charge that passes between them may make the offsets too small."]}, "run_times": ["structure search with the learned potential PET-MAD and D3 (234 atoms): 409 s on 16 vCPUs (AMD EPYC).", "r²SCAN+rVV10 potentials and edges of a bulk crystal in our DFT code, 2 runs (6 to 9 atoms): 7 to 9 s each on 16 vCPUs (AMD EPYC, Intel Xeon).", "HSE06 band edges of a bulk crystal in our DFT code, 2 runs (6 to 9 atoms): 8 to 17 s each on 16 vCPUs (AMD EPYC).", "r²SCAN+rVV10 relaxation of a slab in our DFT code, 3 runs (90 to 234 atoms): 60 to 1,001 s each on 16 vCPUs (AMD EPYC, Intel Xeon).", "r²SCAN+rVV10 single point of a slab in our DFT code, 3 runs (90 to 234 atoms): 114 to 869 s each on 16 vCPUs (Intel Xeon)."]}